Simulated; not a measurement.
{"reaction": "RhCl3 + H2O → RhH(OH)Cl3", "what": "Oxidative addition in the gas: the metal inserts into the O–H bond of H2O.", "about": "One reaction of two uncharged molecules in the gas. The first is a precursor for atomic layer or chemical vapour deposition, a fragment of one or the product of its earlier exchanges, and the other a co-reactant, etchant, by-product or radical that it may meet. Such reactions run where doses overlap, and are only analogues of those on a surface. The reaction was listed by rule, so the same pair may react faster in another way, and its molecules may never have been made. Each is taken as a monomer, though some, such as BH3 and many of Al's, dimerise. Formulas show which atoms are joined, and no multiple bonds.", "method": {"program": "PySCF 2.15.1, in Gaussian basis sets with density fitting. Elements beyond Kr have scalar-relativistic core potentials, and lighter ones no relativity.", "search": "The learned potential OrbMol-v2 searched each molecule's shapes, conformers and spins. It sought the path from random guesses with the bonds half made, and by drawing the free molecules together, and followed each saddle down on both sides. Isomers of one complex are taken to interconvert freely.", "structures": "The lowest few forms of each molecule and the lowest path's saddles were relaxed in ωB97X-D3(BJ), in def2-TZVP with def2-SVP on C and H. So were that path's intermediates, and the reactants' complex and the deepest one where the potential binds them by over 34 kJ/mol, in one whole spin. That functional also gave the harmonic vibrations (by finite differences), the dipoles, the Mayer bond orders and the Hirshfeld charges, whose free atoms are spherical, spin-restricted Hartree–Fock ones.", "energies": "Single points on those structures in def2-TZVPD, with no counterpoise correction. ωB97M-V is the main method, and each molecule has the spin that is lowest in it. Open shells are unrestricted, and so is a singlet saddle, pair's complex or molecule with a partly filled d shell, where ωB97X-D3(BJ) finds that lower. Those states were tested for stability only in that functional, from which the others start. The d⁰ molecules of Cr, Ru and Os were tested too, unless a doubt says otherwise, but are taken as open shells only where all four functionals prefer that by 8 kJ/mol or more, since exact exchange favours it. Other singlet molecules are restricted and untested. r²SCAN has no exact exchange, and usually puts barriers too low. Spin–orbit coupling is left out, but for the levels of free O, OH and halogen atoms, which are from separate first-order PBE0 runs in our DFT code.", "CCSD(T)": "On restricted Hartree–Fock orbitals with a frozen core, in def2-TZVPP, plus MP2's change on going to def2-QZVPP. It isn't extrapolated to a complete basis. Transition metals' outer s and p shells, and the d shells of Ga to Br and In to I, are correlated in these valence bases with no counterpoise correction, which overbinds their saddles and complexes (by up to 26 kJ/mol, or 39%, in a few tests in MP2).", "thermal_terms": "Ideal gases at 1 bar, of rigid rotors with unscaled harmonic vibrations, each in one conformer. The entropy of modes under about 100 cm⁻¹ is damped by Grimme's formula. All the methods share these terms.", "rates": "Transition-state theory from the free reactants over each saddle, with Eckart's tunnelling. That is in series with their meeting, as hard spheres 5 Å across, and with the products' parting, by detailed balance with such a meeting (or for a single product, with its falling apart at kT/h). They're forward rates, in the limit of high pressure, with any complex in a steady state. An error of 10 kJ/mol changes one eightfold at 300 °C. The shared entropies' error can be tenfold too, and isn't in the spread."}, "known_errors": ["Against measurements on small molecules, ωB97M-V missed three of our five marks. Its reaction enthalpies are off by 7 kJ/mol on average (8%) in 27 cases with no transition metal, which passed, and by 20 (24%) in 14 with one, which missed. Its 16 rates of abstraction are off threefold on average, which passed. Its 12 other rates are off twentyfold, and their changes between like cases by 106%, which missed. The worst are its only two of transition metals: Ti(NMe2)4 with NH3 is ten million times too slow, for no known reason, and Fe(CO)4 with H2, which changes spin, 20,000 times too fast. Its 20 activation energies are off by 7 kJ/mol (42%), which missed. In that order CCSD(T), which lacks that Ti case, is off by 6%, 16%, elevenfold, eightfold and 21%. Four more cases have no calculated rate. Nearly all the rates are of silanes and germanes, and none is of Mo, W, Ru, Rh or Ir, nor of an exchange between centres, a silylation, an addition to an oxo or a transfer of O.", "In 47 random cases with a rate, most of them small, a separate search from other random starts gave one over ten times higher in 1 (2%), by 300,000 times, and over ten times lower in 2.", "DFT refines only the potential's lowest saddle for a stage, unless that fails. "], "molecules": {"RhCl3": {"spin": "singlet", "other_spins_over_it_kJ_mol": {"triplet": {"ωB97M-V": 8.6, "PW6B95-D3(BJ)": -3.1, "PBE0-D3(BJ)": -10.5, "r²SCAN-D4": -22.6}, "quintet": {"ωB97M-V": 30.4, "PW6B95-D3(BJ)": 22.2, "PBE0-D3(BJ)": 11.1, "r²SCAN-D4": -10.9}}, "charges_e": ["Rh +0.47"], "dipole_D": 2.44, "symmetry_number": 3}, "H2O": {"spin": "singlet", "reacting_bonds": ["O–H 0.96 Å, order 1.00"], "dipole_D": 2.05, "symmetry_number": 2}, "RhH(OH)Cl3": {"spin": "triplet", "other_spins_over_it_kJ_mol": {"singlet": {"ωB97M-V": 4.7, "PW6B95-D3(BJ)": 17.7, "PBE0-D3(BJ)": 22.4, "r²SCAN-D4": 30.5}}, "reacting_bonds": ["Rh–O 1.88 Å, order 1.07", "Rh–H 1.50 Å, order 0.90"], "charges_e": ["Rh +0.56"], "dipole_D": 1.09, "symmetry_number": 1}}, "the_parted_bond_in_the_product": "O–H 2.45 Å, order 0.00", "reaction_enthalpy_at_298_K_kJ_mol": {"ωB97M-V": 131.0, "PW6B95-D3(BJ)": 101.2, "PBE0-D3(BJ)": 83.3, "r²SCAN-D4": 19.8, "CCSD(T)": 113.3, "range": "111.2 kJ/mol, 124% of their mean size", "signs": "agree"}, "of_which_zero_point_kJ_mol": 1.5, "reaction_entropy_at_298_K_J_mol_K": -135.6, "ωB97M-V_reaction_free_energy_at_1_bar_kJ_mol": {"100 °C": 181.4, "200 °C": 194.6, "300 °C": 207.4, "400 °C": 220.0}, "paths": [{"whole_spin": "singlet", "tries": 240, "path": "None was found, which doesn't show that the reaction is slow.", "lowest_complexes_found": [{"what": "the reactants' complex", "enthalpy_over_the_free_reactants_at_298_K_kJ_mol": {"ωB97M-V": -101.6, "PW6B95-D3(BJ)": -92.9, "PBE0-D3(BJ)": -94.8, "r²SCAN-D4": -97.3, "range": "8.7 kJ/mol, 9% of their mean size", "signs": "agree"}, "entropy_at_298_K_J_mol_K": -144.3, "parting": ["O–H 0.97 Å, order 0.94"], "forming": ["Rh–O 2.15 Å, order 0.38", "Rh–H 2.56 Å, order 0.00"], "charge_on_the_first_reactants_atoms_e": -0.16}]}, {"whole_spin": "triplet", "tries": 192, "path": "The lowest found. A lower one may exist.", "stages": [{"saddle_between": "the reactants' complex and the product, by descents in DFT", "imaginary_mode_cm-1": "957i", "enthalpy_over_the_free_reactants_at_298_K_kJ_mol": {"ωB97M-V": 150.5, "PW6B95-D3(BJ)": 125.7, "PBE0-D3(BJ)": 108.7, "r²SCAN-D4": 51.2, "CCSD(T)": 122.7, "range": "99.3 kJ/mol, 89% of their mean size", "signs": "agree"}, "of_which_zero_point_kJ_mol": -2.6, "entropy_at_298_K_J_mol_K": -137.1, "parting": ["O–H 1.68 Å, order 0.17"], "forming": ["Rh–O 1.95 Å, order 0.83", "Rh–H 1.53 Å, order 0.74"], "charge_on_the_first_reactants_atoms_e": -0.01, "spin_on_them": 1.71, "structure_Å": "Rh 0.00 0.00 0.00; Cl 1.48 0.39 -1.56; Cl 0.65 -2.11 0.42; Cl -1.30 1.73 -0.45; O -0.80 -0.04 1.77; H 0.59 0.71 1.22; H -0.50 -0.87 2.18"}]}], "rates": {"whole_spin": "triplet", "caution": "The singlet path has no rate, and may lie lower, so the real rate may be far higher than the one given.", "°C": [100, 200, 300, 400], "log10_rate_constant_cm3_per_molecule_and_s": {"ωB97M-V": [-34.4, -29.8, -26.7, -24.5], "PW6B95-D3(BJ)": [-30.9, -27.0, -24.5, -22.6], "PBE0-D3(BJ)": [-28.5, -25.1, -22.9, -21.3], "r²SCAN-D4": [-20.4, -18.8, -17.7, -16.8], "CCSD(T)": [-30.5, -26.8, -24.2, -22.4], "range": [14.0, 11.0, 9.0, 7.7]}, "ωB97M-V_log10_chance_per_collision": [-25.1, -20.6, -17.6, -15.4], "ωB97M-V_limited_at_300_°C_by": "a saddle", "ωB97M-V_tunnelling_factor_at_the_highest_saddle": [1.8, 1.4, 1.3, 1.2]}, "doubts": ["A single product has to lose its energy in collisions, so at a reactor's low pressure the rate can be far lower, or the product may fall apart in another way.", "The singlet path has no rate, and may lie lower, so the real rate may be far higher than the one given.", "Some of these results are doubtful; see the notes after them."], "notes_on_the_results": {"doubts": ["RhCl3 is lower as a triplet in PW6B95-D3(BJ) (3 kJ/mol) and PBE0-D3(BJ) (10 kJ/mol) and r²SCAN-D4 (23 kJ/mol), but every method's values are for the singlet.", "RhCl3 is lower as a quintet in r²SCAN-D4 (11 kJ/mol), but every method's values are for the singlet.", "CCSD(T) is unsure for RhH(OH)Cl3, whose T1 diagnostic is 0.063.", "In ωB97X-D3(BJ) RhH(OH)Cl3 has a singlet form at least 232 kJ/mol lower, in which a new H–O bond has formed and a ligand has left the Rh, so it may not last.", "The rate is the triplet path's, which the reactants in their lowest spins can reach only by a change of spin. That crossing wasn't calculated, and can make it far slower."]}, "run_times": ["search over shapes, conformers and spins, with the learned potential OrbMol-v2, 3 runs (3 to 7 atoms): 13 to 58 s each on 4 vCPUs (AMD EPYC, Intel Xeon).", "ωB97X-D3(BJ) relaxations and vibrations, and single points in four functionals, in PySCF, 2 runs (4 to 7 atoms): 2,170 to 7,616 s each on 16 vCPUs (AMD EPYC).", "ωB97X-D3(BJ) relaxations and vibrations, and single points in four functionals, in PySCF (3 atoms): 18 s on 4 vCPUs (AMD EPYC).", "search for a reaction's path, with the learned potential OrbMol-v2, 4 runs (7 atoms): 111 to 216 s each on 16 vCPUs (AMD EPYC).", "ωB97X-D3(BJ) relaxation of a complex, its vibrations, and single points in four functionals, in PySCF (7 atoms): 368 s on 8 vCPUs (AMD EPYC).", "ωB97X-D3(BJ) saddle search and vibrations, and single points in four functionals, in PySCF (7 atoms): 1,600 s on 8 vCPUs (AMD EPYC).", "CCSD(T) in a triple-zeta basis, and MP2 in that and a quadruple-zeta one, in PySCF, 2 runs (7 atoms): 3,068 to 4,441 s each on 16 vCPUs (AMD EPYC, Intel Xeon).", "CCSD(T) in a triple-zeta basis, and MP2 in that and a quadruple-zeta one, in PySCF (4 atoms): 411 s on 8 vCPUs (AMD EPYC).", "CCSD(T) in a triple-zeta basis, and MP2 in that and a quadruple-zeta one, in PySCF (3 atoms): 5 s on 4 vCPUs (AMD EPYC)."]}